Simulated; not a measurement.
{"formula": "Ra(OH)2·H2O", "space_group": "Pmc2_1", "property": "effective masses", "method": {"name": "r²SCAN+rVV10 without spin–orbit coupling or phonons, as the bare bands' conductivity masses, averaged over each edge's carriers at 300 K", "program": "The DFT code and BoltzTraP2 26.3.1", "known_error": "In our tests against HSE06 with spin–orbit coupling, r²SCAN's mean masses were 8% off for the electrons of 12 semiconductors and 13% off for the holes of nine, which were mostly too light."}, "notes": ["The layers lie in the ac plane.", "A carrier's mass is the harmonic mean over directions.", "The distance to the next band is the least at one k-point, among the states within 0.1 eV of the edge.", "Spin–orbit coupling on its heavy atoms can change the masses markedly.", "Coordinates of k are in the reciprocal axes of the conventional cell.", "The remaining notes are on the crystal's structure and ground state.", "Nearly all the compounds of Ra from which the hull is built are copies of like elements' compounds, so a missing competing phase is likelier than usual.", "The gap in r²SCAN+rVV10 is typically 20 to 30% too narrow, by our tests.", "With spin–orbit coupling a gap in r²SCAN+rVV10 is usually too narrow, so it needn't be nearer the real one than the gap without."], "values": {"electron_mass_mₑ": 0.42, "electron_masses_by_direction_mₑ": {"along c": 0.38, "along b": 0.41, "along a": 0.46}, "electron_mass_within_layers_mₑ": 0.42, "electron_density_of_states_mass_mₑ": 0.41, "effective_density_of_conduction_states_at_300_K_per_cm3": 6.6e+18, "conduction_bottom_at": "Γ", "distance_to_the_next_conduction_band_eV": 1.56, "hole_mass_mₑ": 1.8, "hole_masses_by_direction_mₑ": {"along a": 1.1, "along c": 2.1, "along b": 4.1}, "hole_mass_within_layers_mₑ": 1.4, "hole_density_of_states_mass_mₑ": 1.9, "effective_density_of_valence_states_at_300_K_per_cm3": 6.8e+19, "valence_top_at": "zone-boundary point k = (0.5, 0.5, 0)", "distance_to_the_next_valence_band_eV": 0.24}, "structure": {"cell": {"a": 4.039, "b": 6.372, "c": 6.823}, "sites": [["Ra", "2a", 0, 0.16, 0], ["O", "2a", 0, 0.2941, 0.405], ["O", "2b", 0.5, 0.0574, 0.7177], ["O", "2b", 0.5, 0.4867, 0.0441], ["H", "2b", 0.5, 0.1834, 0.6383], ["H", "2b", 0.5, 0.4925, 0.1857], ["H", "4c", 0.1966, 0.3695, 0.4612]], "relaxed_in": "r²SCAN+rVV10", "starting_structure": "a guess, made by putting other elements into another crystal's structure, with its cell estimated from like compounds, by learned potentials and a fit to DFT's volumes"}, "ground_state": {"method": "r²SCAN+rVV10", "program": "dft", "energy_above_hull_meV_per_atom": 0, "magnetic_order": "none"}, "run_times": {"this_property": ["r²SCAN+rVV10 single point with band energies, 5 runs (16 atoms, 54 k-points): from 13 s (bands at 63 k-points) to 61 s (bands at 320 k-points) on 16 vCPUs (Intel Xeon), summing to 3.3 min.", "r²SCAN+rVV10 single point with band energies (16 atoms, 54 k-points, bands at 35 k-points): 31 s on 4 vCPUs (Intel Xeon).", "BoltzTraP2, band interpolation and Boltzmann transport (16 atoms, 5 bands, 598 irreducible k-points): 21 s on 4 vCPUs (Intel Xeon).", "Together these used 56 vCPU-minutes."]}}